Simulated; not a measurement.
{"series": "Local modes of P_Si–v_Zr in zircon, ZrSiO₄, by charge", "what_changes": "the charge", "about": "These values are gathered from the members' own records, and the series may have further members that aren't given here. A pair of members is compared in the methods that have both. The methods disagree on it if two put it in opposite orders, each by more than any stated margin, and it's otherwise too close to tell if one is within that margin. Signs are counted likewise. A percentage is null where the mean size is within the margin. Agreement between methods doesn't show that they're right.", "quantities": [{"quantity": "the harmonic wavenumber of the highest local vibrational mode of the defect's light atoms and their neighbours, in cm⁻¹", "methods_and_checks": ["Plane-wave PAW DFT in VASP, by finite displacements, in cells of 64 to 224 sites. Each method relaxes the defect itself, on one fixed lattice. A mode counts as local only outside the host's phonon bands, so a defect with none may still vibrate faster than one whose mode lies in a gap between them. Another method's value is for the mode that is highest in r²SCAN, though it may not be that method's own highest. It's r²SCAN's value times their ratio, which may be from a smaller cell or fewer k-points. A small v is a vacancy. For modes of heavier atoms, r²SCAN passed a check against 45 measured lines in semiconductors, with none in an oxide. It found no mode for one. Its harmonic values of the rest were 2.0% off on average and 9% at worst, and its changes between defects in one host were 8% off, with the right sign in 269 of the 270 that were over 3%. HSE06 was about 2% off, and PBEsol and RPBE 3 to 4% too low."], "members": [{"member": "-3", "note": "In r²SCAN it lies 8% above the host's phonon bands. The light atom with the largest share is P (37%), which is nearest to O at 1.50 Å and O at 1.50 Å.", "r²SCAN": 1196.0, "HSE06": 1204.0, "PBEsol": 1170.0, "RPBE": 1176.0}, {"member": "-1", "note": "In r²SCAN it lies 7% above the host's phonon bands. The light atom with the largest share is P (31%), which is nearest to O at 1.50 Å and O at 1.52 Å.", "r²SCAN": 1183.0, "HSE06": 1190.0, "PBEsol": 1157.0, "RPBE": 1160.0}], "agreement": {"margin": 10.0, "all methods": {"on_each_member's_sign": {"agree": 2, "disagree": 0}, "on_each_pair's_order": {"agree": 1, "disagree": 0}}, "HSE06 against r²SCAN": {"on_each_member's_sign": {"agree": 2, "disagree": 0}, "on_each_pair's_order": {"agree": 1, "disagree": 0}, "mean_difference": 7.5, "mean_absolute_difference_as_percent_of_the_mean_size": 0.6, "mean_absolute_difference_in_changes_between_members_as_percent_of_their_mean_size": 7.7}, "PBEsol against r²SCAN": {"on_each_member's_sign": {"agree": 2, "disagree": 0}, "on_each_pair's_order": {"agree": 1, "disagree": 0}, "mean_difference": -26.0, "mean_absolute_difference_as_percent_of_the_mean_size": 2.2, "mean_absolute_difference_in_changes_between_members_as_percent_of_their_mean_size": 0.0}, "RPBE against r²SCAN": {"on_each_member's_sign": {"agree": 2, "disagree": 0}, "on_each_pair's_order": {"agree": 1, "disagree": 0}, "mean_difference": -21.5, "mean_absolute_difference_as_percent_of_the_mean_size": 1.8, "mean_absolute_difference_in_changes_between_members_as_percent_of_their_mean_size": 23.1}}}]}